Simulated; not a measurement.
{"series": "Pairs of Te on a site of Si with a defect on a site of Si in silicon, at the charge -1", "what_changes": "the partner", "about": "These values are gathered from the members' own records, and the series may have further members that aren't given here. A pair of members is compared in the methods that have both. The methods disagree on it if two put it in opposite orders, each by more than any stated margin, and it's otherwise too close to tell if one is within that margin. Signs are counted likewise. A percentage is null where the mean size is within the margin. Agreement between methods doesn't show that they're right.", "quantities": [{"quantity": "the relaxation volume with the Fermi level tied to the valence band's edge, in Å³", "methods_and_checks": ["Plane-wave PAW DFT, from supercells' stresses, with each method on its own lattice. Against measurements, and as a share of their mean size, HSE06 missed the volumes of 12 dopants in Si, Ge, GaAs and diamond by 20% on average, the pressure shifts of 16 levels in Si, Ge, GaAs and InP by 19%, and the traceless dipoles of 6 defects in Si and diamond by 26%, with every clear sign right. Most of those levels' shifts are largely the band's own. No other host was checked, and so no oxide or nitride."], "members": [{"member": "Au on a site of Si", "HSE06": 15.9, "DD-r²SCAN": 15.9, "r²SCAN": 16.1}, {"member": "a vacancy of Si", "HSE06": -8.8, "DD-r²SCAN": -7.3, "r²SCAN": -7.1}], "agreement": {"margin": 0.7, "all methods": {"on_each_member's_sign": {"agree": 2, "disagree": 0}, "on_each_pair's_order": {"agree": 1, "disagree": 0}}, "DD-r²SCAN against HSE06": {"on_each_member's_sign": {"agree": 2, "disagree": 0}, "on_each_pair's_order": {"agree": 1, "disagree": 0}, "mean_difference": 0.75, "mean_absolute_difference_as_percent_of_the_mean_size": 6.1, "mean_absolute_difference_in_changes_between_members_as_percent_of_their_mean_size": 6.1}, "r²SCAN against HSE06": {"on_each_member's_sign": {"agree": 2, "disagree": 0}, "on_each_pair's_order": {"agree": 1, "disagree": 0}, "mean_difference": 0.95, "mean_absolute_difference_as_percent_of_the_mean_size": 7.7, "mean_absolute_difference_in_changes_between_members_as_percent_of_their_mean_size": 6.1}}}]}